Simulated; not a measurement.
{"property": "segregation of a dopant, solute or vacancy to a planar fault", "host": "Cu", "host_structure": "fcc", "fault": "top of the slip by 1/2[1 -1 0] on (1 1 0)", "guest": "Hf on a site of Cu", "series": ["Guests on sites of Cu at the top of the slip by 1/2[1 -1 0] on (1 1 0) in fcc Cu"], "definition": "A segregation energy is that of the cell with the guest at a site, less that with it at the reference, 10.8 Å from the fault's middle. A negative one means that the fault binds the guest. The crystal has slipped by 0.50 of the vector, where its energy is highest, so a negative one lowers the barrier to slip.", "method": "r²SCAN, with plane waves and PAW, in a fixed periodic cell of 136 sites, in which the faults lie 22 Å apart and the guest 8.8 Å from its images. The learned potential PET-MAD, which knows no charge, relaxed 15 starts, with the guest or its neighbours pushed off each site. r²SCAN relaxed every atom, from each ideal site, keeping each start's symmetry, with each atomic plane's centre held sideways. The plane waves faded out smoothly about a cutoff of 450 eV, with Gaussian smearing of 0.2 eV, and energies are taken to zero width. It was relaxed on 4×4×1 k-points, and its energy is on 7×7×2. The DFT code's search for lower electronic states ran on each final structure, on the coarser mesh, and included magnetic ones. PBEsol and RPBE repeated the main sites as single points on r²SCAN's structures, at 360 and 360 eV. The structures were scaled by 0.997 for PBEsol and 1.027 for RPBE, which brings the pure host to that functional's own volume. There is no spin–orbit coupling, and no vibration or temperature. Neighbours are listed out to 3.08 Å, or to 1.22 times the nearest one's distance if that is more.", "known_errors": "These segregation energies haven't been checked against measurements. Wider or longer cells, or denser k-meshes, moved the energies of ten substitutional solutes in nonmagnetic elemental metals by 0.005 eV (5%) on average, and at most by 0.02. Larger cells weren't tried in compounds. A search with three times the starts and no symmetry changed one of 13 cases drawn at random, none of them an interstitial, by over 0.01 eV. That was Ni in TiN, by 0.06, which can leave its site in several directions. A metal's expansion is an estimate, corrected by the finer mesh's stress and a guessed stiffness, and can differ by 0.05 Å from its relaxed structure's.", "doubts": ["Some of these results are doubtful; see the notes after them."], "segregation_energy_on_the_site_nearest_the_fault's_middle_eV": {"r2SCAN": -0.244, "PBEsol": -0.231, "RPBE": -0.185}, "agreement": "The methods agree on the sign. They span 0.059, or 27% of their mean size.", "lowest_site_near_the_fault": {"height_ang": -1.9, "segregation_energy_eV": {"r2SCAN": -0.255, "PBEsol": -0.258, "RPBE": -0.223}}, "sites": [{"height_ang": -0.75, "segregation_energy_eV": {"r2SCAN": -0.244, "PBEsol": -0.231, "RPBE": -0.185}, "r2SCAN": {"without_the_guest": {"neighbours_ang": "2 Cu at 2.328, 1 Cu at 2.465, 4 Cu at 2.476, 2 Cu at 2.528, 2 Cu at 2.932", "bader_charge_e": -0.02}, "neighbours_ang": "1 Cu at 2.484, 1 Cu at 2.490, 4 Cu at 2.661, 2 Cu at 2.680, 1 Cu at 2.719, 2 Cu at 2.841", "move_off_the_site_ang": 0.22, "bader_charge_e": 1.62, "segregation_on_the_coarser_mesh_eV": -0.274}}, {"height_ang": -1.9, "segregation_energy_eV": {"r2SCAN": -0.255, "PBEsol": -0.258, "RPBE": -0.223}, "r2SCAN": {"without_the_guest": {"neighbours_ang": "4 Cu at 2.476, 2 Cu at 2.528, 4 Cu at 2.551, 1 Cu at 2.557, 2 Cu at 2.932", "bader_charge_e": 0.01}, "neighbours_ang": "4 Cu at 2.614, 2 Cu at 2.618, 4 Cu at 2.664, 1 Cu at 2.721, 2 Cu at 2.837", "move_off_the_site_ang": 0.12, "bader_charge_e": 1.58, "segregation_on_the_coarser_mesh_eV": -0.275}}, {"height_ang": -3.21, "segregation_energy_eV": {"r2SCAN": -0.031}, "r2SCAN": {"without_the_guest": {"neighbours_ang": "1 Cu at 2.465, 1 Cu at 2.514, 4 Cu at 2.520, 2 Cu at 2.528, 4 Cu at 2.551", "bader_charge_e": 0.0}, "neighbours_ang": "1 Cu at 2.583, 2 Cu at 2.609, 6 Cu at 2.625, 2 Cu at 2.629, 1 Cu at 2.638", "move_off_the_site_ang": 0.04, "bader_charge_e": 1.55, "segregation_on_the_coarser_mesh_eV": -0.032}}, {"height_ang": -9.52, "segregation_energy_eV": {"r2SCAN": -0.032}, "r2SCAN": {"without_the_guest": {"neighbours_ang": "12 Cu at 2.529", "bader_charge_e": 0.0}, "neighbours_ang": "2 Cu at 2.609, 8 Cu at 2.619, 2 Cu at 2.628", "move_off_the_site_ang": 0.0, "bader_charge_e": 1.54, "segregation_on_the_coarser_mesh_eV": -0.07}}, {"height_ang": 10.78, "role": "the reference", "stands_at_eV": 0.0, "r2SCAN": {"without_the_guest": {"neighbours_ang": "12 Cu at 2.529", "bader_charge_e": 0.0}, "neighbours_ang": "2 Cu at 2.609, 8 Cu at 2.620, 2 Cu at 2.628", "move_off_the_site_ang": 0.0, "bader_charge_e": 1.55}}], "relaxation_volume_at_the_reference_from_the_cell's_pressure_r2SCAN_ang3": 10.6, "clean_fault_r2SCAN": {"energy_mJ_per_m2": 772, "expansion_along_the_normal_ang": 0.07, "volume_for_each_site_ang3": 11.47}, "perfect_crystal_r2SCAN": {"space_group": "Fm-3m (225)", "unstrained_cell_to_which_the_indices_refer": {"a_ang": 3.576, "b_ang": 3.576, "c_ang": 3.576, "alpha": 90.0, "beta": 90.0, "gamma": 90.0}, "bulk_modulus_at_fixed_shape_and_sites_GPa": 162}, "structures_r2SCAN": {"about": "The atoms are those nearest the guest, in Å from it, with z along the fault's normal.", "cell_ang": [[5.057, -7.151, 0.0], [5.057, 7.151, 0.0], [0.0, -1.788, 21.56]], "at_a_height_of_-0.75_ang": ["Hf 0.000 0.000 0.000", "Cu 0.000 1.938 1.554", "Cu 0.000 -1.947 1.552", "Cu 1.320 1.791 -1.457", "Cu -1.320 1.791 -1.457", "Cu -1.317 -1.796 -1.458", "Cu 1.317 -1.796 -1.458", "Cu 2.663 -0.004 -0.303", "Cu -2.663 -0.004 -0.303", "Cu 0.000 -0.003 -2.719", "Cu 1.238 -0.005 2.557", "Cu -1.238 -0.005 2.557", "Cu 2.418 1.740 1.246", "Cu -2.418 1.740 1.246", "Cu -2.417 -1.746 1.247", "Cu 2.417 -1.746 1.247", "Cu 0.000 3.448 -0.227", "Cu 0.000 -3.455 -0.231", "Cu 2.542 -0.003 -2.731", "Cu -2.542 -0.003 -2.731", "Cu 0.000 1.811 3.891", "Cu 0.000 -1.817 3.890", "Cu 2.529 3.573 -0.207", "Cu -2.529 3.573 -0.207", "Cu 3.827 1.838 -1.391", "Cu -3.827 1.838 -1.391", "Cu 0.000 3.548 -2.716", "Cu 3.790 -0.002 2.381", "Cu -3.790 -0.002 2.381", "Cu 0.000 -3.555 -2.720"], "at_the_reference": ["Hf 0.000 0.000 0.000", "Cu 2.609 0.000 0.000", "Cu -2.609 0.000 0.000", "Cu 1.310 -1.847 1.316", "Cu 1.310 1.847 -1.316", "Cu -1.310 -1.847 1.316", "Cu -1.310 1.847 -1.316", "Cu 1.309 -1.845 -1.321", "Cu 1.309 1.845 1.321", "Cu -1.309 -1.845 -1.321", "Cu -1.309 1.845 1.321", "Cu 0.000 0.002 -2.628", "Cu 0.000 -0.002 2.628", "Cu 0.000 3.544 0.002", "Cu 0.000 -3.544 -0.002", "Cu 2.520 0.000 -2.532", "Cu 2.520 0.000 2.532", "Cu -2.520 0.000 -2.532", "Cu -2.520 0.000 2.532", "Cu -2.528 -3.576 0.000", "Cu -2.528 3.576 0.000", "Cu 3.808 -1.805 1.276", "Cu 3.808 1.805 -1.276", "Cu -3.808 -1.805 1.276", "Cu -3.808 1.805 -1.276", "Cu 0.000 -3.585 2.559", "Cu 0.000 3.585 -2.559", "Cu 0.000 3.585 2.562", "Cu 0.000 -3.585 -2.562", "Cu 1.259 -1.787 3.837"]}, "notes_on_the_results": {"doubts": ["The two farthest sites differ by 0.032 eV, or 13% of the largest energy near the fault, so the reference is that uncertain."]}, "run_times": ["r²SCAN relaxation of the perfect crystal, in the DFT code (1 atoms): 12 s on 8 vCPUs (AMD EPYC).", "r²SCAN single points of the perfect crystal, in the DFT code (17 atoms): 338 s on 8 vCPUs (AMD EPYC).", "r²SCAN relaxations and single points along a slip, in the DFT code (17 atoms): 1,095 s on 16 vCPUs (AMD EPYC).", "a search of a guest's sites and forms on the learned potential PET-MAD (136 atoms): 69 s on 16 vCPUs (AMD EPYC).", "r²SCAN runs of the wide cell without a guest, in the DFT code, 2 runs (136 atoms): 381 to 1,100 s each on 16 vCPUs (Intel Xeon).", "r²SCAN relaxation and single point of a guest at one site, in the DFT code, 5 runs (136 atoms): 1,576 to 4,430 s each on 16 vCPUs (AMD EPYC 9755, Intel Xeon).", "PBEsol search for the perfect crystal's volume, in the DFT code (1 atoms): 4 s on 8 vCPUs (AMD EPYC).", "PBEsol single points on r²SCAN's structures, in the DFT code, 3 runs (136 atoms): 657 to 1,014 s each on 16 vCPUs (AMD EPYC 9755, Intel Xeon).", "RPBE search for the perfect crystal's volume, in the DFT code (1 atoms): 6 s on 8 vCPUs (AMD EPYC).", "RPBE single points on r²SCAN's structures, in the DFT code, 3 runs (136 atoms): 685 to 1,240 s each on 16 vCPUs (AMD EPYC 9755, Intel Xeon 6975P-C)."]}